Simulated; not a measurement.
{"material": "R-3m Bi₄Se₃(0001) on Cmce Bi₂TeO₆(111)", "family": "metals on semiconductors and insulators", "design": {"substrate": "Bi2TeO6", "film": "Bi4Se3", "fit": 1}, "method": "One abrupt interface between two stoichiometric slabs in vacuum, at 0 K, with the film strained to the substrate. Indices are on the axes of each space group's standard setting. Each crystal was relaxed beforehand in r²SCAN+rVV10 in VASP. The learned potential PET-MAD ranked its faces and endings, and with D3 chose the arrangement, and but for magnetic metals and some other magnets set the film's thinning and inner displacements and each slab's far face, which DFT holds as they are. r²SCAN+rVV10 in our DFT code (PAW, 480 eV, dipole correction) relaxed up to 6 Å on each side of the interface, and the same atoms of each slab alone, for up to three pairs of endings. The values are those of the pair with the highest work of separation less the cost of its two cuts, which is the potential's less what the bare slabs gain in DFT. Band edges are those of the unstrained bulk crystals in HSE06, plus any spin–orbit shift from r²SCAN in VASP, lined up by the atoms' potentials in each slab's middle, and followed to the interface along any field there.", "check_against_measurements": {"summary": "The barriers were compared with published measurements on 249 pairs, whatever face was measured and with a pair's two barriers related by its measured gap, and were 0.45 eV off for electrons and 0.53 for holes (root mean square), with the largest misses on wide gaps. Their differences between two substrates under one metal beat predicting none, though for electrons only narrowly without the gaps of over 5 eV, but those between two metals on one substrate didn't: they were 0.44 eV off against 0.38, though 70% of those measured at 0.2 eV or more had the right sign. The works were compared with those of 62 pairs, mostly from liquid drops on ceramics or glass and then raised by 28% (the median by which the solid metals' calculated surface energies exceed their liquids' measured surface tensions), and were 0.76 J/m² too high on average, most of all on nitrides, SiC and diamond, and their differences were worse than predicting none (1.04 against 0.54 J/m²). The dipole is unchecked. Where two metals' barriers were calculated to differ by 0.65 eV or more, the measured difference was typically a third of that, so a ranking of metals is the calculation's, and may not hold in real contacts. The 25 electron barriers that were calculated at 0.6 eV or less, with 1.5 eV or more for holes, were 0.5 eV too low on average. About a fifth of the library was added after this comparison: most of its magnets, ordered alloys and semimetals, every crystal of over 24 atoms, and those with Pr, Nd or a noble gas. Eleven electron barriers with those metals, seven of them Cr's, were then 0.77 eV off, or 0.43 without Cr on BN, which was 2.2 eV too low. Three more were stopped unfinished.", "properties": {"electron barrier": {"bar": "missed, with an error in a change of substrate of 0.63 eV, against a bar of 0.40 and 1.31 for predicting no change", "least_change_taken_as_resolved": "0.65 eV"}, "hole barrier": {"bar": "missed, with an error in a change of substrate of 0.80 eV, against a bar of 0.40 and 1.71 for predicting no change", "least_change_taken_as_resolved": "0.8 eV"}}, "failed": {"a barrier's change between two metals on one substrate": "an error of 0.44 eV, against a bar of 0.40 and 0.38 for predicting no change", "work of separation": "an error in a change of 1.04 J/m², against a bar of 0.45 and 0.54 for predicting no change"}}, "known_limit": "Against measurements of liquid metals on crystals with a gap, this method's works of separation did worse than predicting no change. They are those of ideal, clean faces, and can be many times the measured ones, above all on diamond, SiC and nitrides. Our DFT code often warns that a k-mesh, which is shifted off Γ, lacks the crystal's symmetry. For 107 bulk crystals with that warning, the HSE06 gaps were within 0.1 eV of VASP's. Its effect on the slabs is untested.", "warnings": ["Nothing tests how far the two crystals would react in time, or whether this interface could be grown. Other faces, endings or oxygen contents can give very different values."], "caution": "Some of these results are doubtful; see the notes after them.", "substrate": {"formula": "Bi2TeO6", "space_group": "Cmce", "lattice_lengths_A": [5.362, 16.491, 5.373], "face": "(111)", "cells_in_the_ending": 1, "outer_planes_before_relaxing": "O, Bi₂ at 0.5 Å, O₃ at 0.9 Å, Te₂O₄ at 1.8 Å (the cut goes through a plane of O₂, and leaves it partly filled, with O)", "on_the_relaxed_bare_face": "each element's outermost atom lies at a depth of 0.0 Å for O, 0.5 Å for Bi and 1.7 Å for Te", "hse06_gap_eV": 2.97, "r2scan_rvv10_gap_without_spin_orbit_coupling_eV": 2.15, "spin_orbit_coupling_included": true, "bare_ionisation_energy_eV": 7.12, "bare_electron_affinity_eV": 4.15}, "film": {"formula": "Bi4Se3", "space_group": "R-3m", "lattice_lengths_A": [4.275, 4.275, 40.73], "face": "(0001)", "cells_in_the_ending": 1, "outer_planes_before_relaxing": "Bi, Bi at 1.7 Å", "on_the_relaxed_bare_face": "each element's outermost atom lies at a depth of 0.0 Å for Bi and 4.3 Å for Se", "note": "The lattice lengths are the unstrained crystal's, and the bare levels the strained film's.", "bare_work_function_eV": 4.46}, "fit": "8 cells of Bi₄Se₃(0001) on 2 of Bi₂TeO₆(111), with [1-210] along [1-10], in 128.5 Å² and 236 atoms; the film is strained by +4.3% and −2.7% in the plane and −0.9% along its normal", "values": {"electron_barrier_eV": 0.44, "hole_barrier_eV": 2.52, "work_of_separation_J_per_m2": 0.71, "shortest_distance_across_A": 2.08, "interface_dipole_eV": -0.13}, "standard_errors": {}, "definitions": {"electron_barrier_eV": "The substrate's conduction edge less the Fermi level.", "hole_barrier_eV": "The Fermi level less the substrate's valence edge.", "work_of_separation_J_per_m2": "The energy to part the interface into two relaxed slabs, with the film still strained.", "shortest_distance_across_A": "The shortest distance between an atom of the substrate and one of the film.", "interface_dipole_eV": "How far joining raises the film's levels against the substrate's, from where a common vacuum level puts them."}, "search": ["the learned potential PET-MAD, with D3's dispersion, relaxed 64 placings of 4 pairs of endings, and has a work of separation of 0.73 J/m² for this one", "Bi₂TeO₆ ends, before relaxing and in one cell of its face, in O, Bi₂ at 0.5 Å, O₃ at 0.9 Å, Te₂O₄ at 1.8 Å (the cut goes through a plane of O₂, and leaves it partly filled, with O)", "Bi₄Se₃ ends, before relaxing and in one cell of its face, in Bi, Bi at 1.7 Å"], "other_endings": ["in the same DFT with Bi₂TeO₆ ending in O, Bi₂ at 0.7 Å, O₃ at 1.1 Å, Te₂O₄ at 1.9 Å (the cut goes through a plane of O₂, and leaves it partly filled, with O), which ranks 0.05 J/m² behind: electron barrier 0.63 eV, hole barrier 2.34 eV, dipole −0.47 eV and work of separation 0.72 J/m², with a bare ionisation energy of 7.27 eV for Bi₂TeO₆ and Bi–O nearest across (its joined cell's furthest atom, of Bi, moved 1.85 Å; less sure, for a rearranged joined cell)", "in the same DFT with Bi₂TeO₆ ending in O, Bi₂ at 0.7 Å, O₃ at 1.1 Å, Te₂O₄ at 1.9 Å (the cut goes through a plane of O₂, and leaves it partly filled, with O) and Bi₄Se₃ ending in Se, Bi at 1.5 Å, which ranks 0.33 J/m² behind: electron barrier 0.34 eV, hole barrier 2.62 eV, dipole +0.49 eV and work of separation 0.44 J/m², with a bare ionisation energy of 7.27 eV for Bi₂TeO₆, a bare work function of 5.13 eV for Bi₄Se₃ and Bi–O nearest across (its joined cell's furthest atom, of Bi, moved 1.66 Å; less sure, for a rearranged joined cell and the start of a reaction or of mixing)"], "bonding": "shortest distance across 2.08 Å (Bi–O, the film's atom first); contacts within 1.17 times their covalent radii and 0.7 Å of both atoms' shortest: Bi–O 4.7 per nm² at 2.08–2.48 Å", "structure": {"cell_A": [[-1.894, 8.461, 0.0], [-15.182, 0.0, 0.0], [0.0, 0.0, 44.8]], "symbols": "O Bi Bi O O O O O Te Te O O O O O Bi Bi O O Bi Bi O O O O O Te Te O O O O O Bi Bi O O Bi Bi O O O O O Te Te O O O O O Bi Bi O O Bi Bi O O O O O Te Te O O O O O Bi Bi O O Bi Bi O O O O O Te Te O O O O O Bi Bi O O Bi Bi O O O O O Te Te O O O O O Bi Bi O O Bi Bi O O O O O Te Te O O O O O Bi Bi O O Bi Bi O O O O O Te Te O O O O O Bi Bi O O Bi Bi O O O O O Te Te O O O O O Bi Bi O O Bi Bi O O O O O Te Te O O O O O Bi Bi O Se Bi Se Bi Se Bi Bi Se Bi Se Bi Se Bi Bi Se Bi Se Bi Se Bi Bi Se Bi Se Bi Se Bi Bi Se Bi Se Bi Se Bi Bi Se Bi Se Bi Se Bi Bi Se Bi Se Bi Se Bi Bi Se Bi Se Bi Se Bi Bi", "substrate_atoms": 180, "positions_from_the_learned_potential_A": [[-5.18, 4.05, 6.88], [-7.69, 1.99, 7.19], [-3.91, 2.0, 7.02], [-1.86, 0.81, 7.22], [-5.79, 0.8, 7.25], [-6.02, 6.79, 7.78], [-1.6, 6.9, 8.02], [-3.74, 5.54, 8.82], [-5.65, 5.05, 8.41], [-1.88, 5.14, 8.5], [-7.63, 4.54, 8.19], [-2.26, 3.48, 7.76], [-5.61, 3.42, 9.39], [-3.81, 1.24, 9.05], [-7.63, 1.17, 9.15], [-7.48, 8.16, 9.11], [-3.78, 8.38, 9.4], [-5.93, 5.99, 10.16], [-1.63, 4.87, 10.34], [-3.89, 2.67, 10.9], [-7.45, 2.72, 10.93], [-5.66, 1.42, 11.15], [-1.96, 1.4, 11.09], [-2.24, 7.52, 11.22], [-5.41, 7.76, 12.02], [-7.62, 6.38, 12.1], [-1.92, 5.91, 12.1], [-5.71, 5.91, 12.1], [-3.82, 5.48, 12.2], [-5.99, 4.07, 12.24], [-1.64, 4.19, 12.78], [-7.61, 1.91, 13.02], [-3.82, 1.87, 13.03], [-1.95, 0.63, 13.28], [-5.68, 0.64, 13.35], [-1.91, 6.76, 13.85], [-5.71, 5.9, 14.05], [-7.64, 3.56, 14.55], [-3.77, 3.58, 14.62], [-1.91, 2.33, 14.87], [-5.71, 2.3, 14.88], [-4.09, 0.01, 15.12], [-7.33, 0.14, 15.66], [-3.81, 7.19, 15.7], [-5.71, 6.76, 15.8], [-1.91, 6.76, 15.8], [-7.6, 6.33, 15.9], [-2.19, 4.92, 15.93], [-5.43, 5.05, 16.48], [-3.81, 2.76, 16.72], [-7.6, 2.72, 16.73], [-5.74, 1.48, 16.97], [-1.87, 1.49, 17.05], [-5.7, 7.61, 17.55], [-1.91, 6.75, 17.74], [-3.84, 4.41, 18.25], [-7.56, 4.43, 18.32], [-5.7, 3.18, 18.57], [-1.91, 3.15, 18.57], [-0.29, 0.86, 18.82], [-3.54, 0.94, 19.44], [-7.59, 8.02, 19.29], [-1.89, 7.59, 19.52], [-5.71, 7.54, 19.51], [-3.79, 7.16, 19.77], [-5.92, 5.68, 19.6], [-1.49, 5.87, 20.17], [-7.58, 3.56, 20.41], [-3.77, 3.47, 20.45], [-1.88, 2.26, 20.59], [-5.58, 2.25, 20.62], [-15.05, 0.06, 21.34], [-5.99, 7.52, 21.46], [-7.53, 5.07, 22.06], [-3.8, 5.23, 22.27], [-1.83, 3.84, 22.26], [-5.79, 3.78, 22.33], [-4.62, 1.51, 22.74], [-7.4, 1.34, 23.72], [-2.14, 0.64, 22.82], [-5.77, 8.29, 23.28], [-9.56, 8.0, 23.22], [-7.56, 7.59, 23.64], [-2.01, 6.37, 22.98], [-4.98, 6.67, 23.82], [-3.7, 4.07, 24.13], [-7.66, 4.12, 24.26], [-5.64, 2.8, 24.26], [-1.8, 2.94, 24.19], [-3.77, 0.57, 25.08], [-12.77, 4.05, 6.88], [-15.28, 1.99, 7.19], [-11.5, 2.0, 7.02], [-9.45, 0.81, 7.22], [-13.38, 0.8, 7.25], [-13.61, 6.79, 7.78], [-9.19, 6.9, 8.02], [-11.33, 5.54, 8.82], [-13.24, 5.05, 8.41], [-9.47, 5.14, 8.5], [-15.22, 4.54, 8.19], [-9.85, 3.48, 7.76], [-13.2, 3.42, 9.39], [-11.4, 1.24, 9.05], [-15.23, 1.17, 9.15], [-15.07, 8.16, 9.11], [-11.37, 8.38, 9.4], [-13.52, 5.99, 10.16], [-9.22, 4.87, 10.34], [-11.48, 2.67, 10.9], [-15.04, 2.72, 10.93], [-13.25, 1.42, 11.15], [-9.55, 1.4, 11.09], [-9.83, 7.52, 11.22], [-13.0, 7.76, 12.02], [-15.21, 6.38, 12.1], [-9.51, 5.91, 12.1], [-13.3, 5.91, 12.1], [-11.41, 5.48, 12.2], [-13.58, 4.07, 12.24], [-9.23, 4.19, 12.78], [-15.2, 1.91, 13.02], [-11.41, 1.87, 13.03], [-9.55, 0.63, 13.28], [-13.27, 0.64, 13.35], [-9.5, 6.76, 13.85], [-13.3, 5.9, 14.05], [-15.23, 3.56, 14.55], [-11.37, 3.58, 14.62], [-9.5, 2.33, 14.87], [-13.3, 2.3, 14.88], [-11.68, 0.01, 15.12], [-14.92, 0.14, 15.66], [-11.4, 7.19, 15.7], [-13.3, 6.76, 15.8], [-9.5, 6.76, 15.8], [-15.19, 6.33, 15.9], [-9.78, 4.92, 15.93], [-13.02, 5.05, 16.48], [-11.4, 2.76, 16.72], [-15.19, 2.72, 16.73], [-13.33, 1.48, 16.97], [-9.46, 1.49, 17.05], [-13.29, 7.61, 17.55], [-9.5, 6.75, 17.74], [-11.43, 4.41, 18.25], [-15.15, 4.43, 18.32], [-13.29, 3.18, 18.57], [-9.5, 3.15, 18.57], [-7.88, 0.86, 18.82], [-11.08, 1.01, 19.3], [-15.2, 8.08, 19.25], [-9.46, 7.61, 19.54], [-13.31, 7.63, 19.51], [-11.4, 7.24, 19.82], [-13.55, 5.78, 19.71], [-9.18, 5.91, 20.27], [-15.11, 3.58, 20.42], [-11.36, 3.55, 20.43], [-9.43, 2.18, 20.54], [-13.27, 2.36, 20.7], [-7.43, 0.15, 21.24], [-13.67, 7.9, 21.44], [-15.34, 5.34, 22.08], [-11.3, 5.14, 21.97], [-9.46, 3.81, 22.29], [-13.17, 4.01, 22.33], [-11.83, 1.78, 23.13], [-14.83, 1.9, 23.11], [-9.62, 0.48, 22.88], [-13.31, 8.41, 23.3], [-1.94, 8.32, 23.29], [-15.15, 7.92, 23.65], [-10.1, 7.46, 25.19], [-12.76, 6.56, 23.53], [-11.04, 4.58, 24.24], [-15.28, 4.37, 24.28], [-13.46, 3.08, 24.24], [-9.43, 2.93, 24.22], [-12.98, 8.44, 25.27], [-14.99, 1.89, 37.92], [-1.48, 3.69, 36.48], [-3.14, 5.52, 34.59], [-15.95, 6.3, 32.79], [-1.5, 3.88, 31.28], [-2.66, 5.62, 28.72], [-15.07, 1.94, 27.15], [-10.96, 0.83, 37.92], [-12.63, 2.63, 36.48], [-14.29, 4.46, 34.59], [-11.92, 5.24, 32.79], [-12.64, 2.8, 31.3], [-14.23, 4.47, 28.58], [-10.88, 1.15, 27.13], [-8.82, 8.24, 37.92], [-8.6, 1.57, 36.48], [-10.26, 3.41, 34.59], [-7.89, 4.18, 32.79], [-8.64, 1.78, 31.3], [-11.0, 4.55, 28.56], [-7.06, 0.18, 26.98], [-4.79, 7.18, 37.92], [-4.57, 0.51, 36.48], [-6.23, 2.35, 34.59], [-3.86, 3.12, 32.79], [-4.6, 0.7, 31.31], [-6.54, 2.69, 28.8], [-4.67, 7.47, 26.47], [-15.94, 6.12, 37.92], [-2.43, 7.92, 36.48], [-2.19, 1.29, 34.59], [-15.0, 2.07, 32.79], [-2.42, 8.11, 31.32], [-2.34, 1.14, 28.69], [-15.73, 6.23, 26.6], [-11.91, 5.06, 37.92], [-13.58, 6.86, 36.48], [-13.34, 0.23, 34.59], [-10.97, 1.01, 32.79], [-13.59, 7.02, 31.31], [-13.27, 0.06, 28.6], [-11.81, 6.26, 25.47], [-7.87, 4.01, 37.92], [-9.55, 5.8, 36.48], [-11.2, 7.64, 34.59], [-8.83, 8.41, 32.79], [-9.54, 6.01, 31.31], [-11.06, 7.65, 28.92], [-8.22, 4.54, 27.02], [-3.84, 2.95, 37.92], [-5.51, 4.74, 36.48], [-7.17, 6.58, 34.59], [-4.8, 7.36, 32.79], [-5.51, 4.95, 31.3], [-6.95, 6.9, 28.4], [-3.95, 3.31, 27.34]], "relaxed_positions_A": [[-5.18, 4.05, 6.88], [-7.69, 1.99, 7.19], [-3.91, 2.0, 7.02], [-1.86, 0.81, 7.22], [-5.79, 0.8, 7.25], [-6.02, 6.79, 7.78], [-1.6, 6.9, 8.02], [-3.74, 5.54, 8.82], [-5.65, 5.05, 8.41], [-1.88, 5.14, 8.5], [-7.63, 4.54, 8.19], [-2.26, 3.48, 7.76], [-5.61, 3.42, 9.39], [-3.81, 1.24, 9.05], [-7.63, 1.17, 9.15], [-7.48, 8.16, 9.11], [-3.78, 8.38, 9.4], [-5.93, 5.99, 10.16], [-1.63, 4.87, 10.34], [-3.89, 2.67, 10.9], [-7.45, 2.72, 10.93], [-5.66, 1.42, 11.15], [-1.96, 1.4, 11.09], [-2.24, 7.52, 11.22], [-5.41, 7.76, 12.02], [-7.62, 6.38, 12.1], [-1.92, 5.91, 12.1], [-5.71, 5.91, 12.1], [-3.82, 5.48, 12.2], [-5.99, 4.07, 12.24], [-1.64, 4.19, 12.78], [-7.61, 1.91, 13.02], [-3.82, 1.87, 13.03], [-1.95, 0.63, 13.28], [-5.68, 0.64, 13.35], [-1.91, 6.76, 13.85], [-5.71, 5.9, 14.05], [-7.64, 3.56, 14.55], [-3.77, 3.58, 14.62], [-1.91, 2.33, 14.87], [-5.71, 2.3, 14.88], [-4.09, 0.01, 15.12], [-7.33, 0.14, 15.66], [-3.81, 7.19, 15.7], [-5.71, 6.76, 15.8], [-1.91, 6.76, 15.8], [-7.6, 6.33, 15.9], [-2.19, 4.92, 15.93], [-5.43, 5.05, 16.48], [-3.81, 2.76, 16.72], [-7.6, 2.72, 16.73], [-5.74, 1.48, 16.97], [-1.87, 1.49, 17.05], [-5.7, 7.61, 17.55], [-1.91, 6.75, 17.74], [-3.84, 4.41, 18.25], [-7.56, 4.43, 18.32], [-5.7, 3.18, 18.57], [-1.91, 3.15, 18.57], [-0.29, 0.86, 18.82], [-3.55, 0.95, 19.38], [-7.6, 7.99, 19.22], [-1.89, 7.61, 19.52], [-5.72, 7.56, 19.51], [-3.79, 7.21, 19.76], [-5.92, 5.7, 19.58], [-1.53, 5.89, 20.16], [-7.58, 3.53, 20.4], [-3.78, 3.46, 20.41], [-1.89, 2.26, 20.58], [-5.59, 2.22, 20.61], [-15.04, 0.05, 21.31], [-6.05, 7.59, 21.41], [-7.53, 5.05, 22.09], [-3.84, 5.23, 22.23], [-1.85, 3.86, 22.23], [-5.78, 3.74, 22.31], [-4.52, 1.52, 22.76], [-7.42, 1.39, 23.63], [-2.13, 0.43, 22.79], [-5.81, 8.23, 23.28], [-9.61, 8.03, 23.22], [-7.66, 7.61, 23.54], [-2.08, 6.37, 22.99], [-5.19, 6.51, 23.7], [-3.72, 4.1, 24.08], [-7.61, 4.12, 24.16], [-5.63, 2.8, 24.26], [-1.83, 2.98, 24.17], [-3.79, 0.43, 25.08], [-12.77, 4.05, 6.88], [-15.28, 1.99, 7.19], [-11.5, 2.0, 7.02], [-9.45, 0.81, 7.22], [-13.38, 0.8, 7.25], [-13.61, 6.79, 7.78], [-9.19, 6.9, 8.02], [-11.33, 5.54, 8.82], [-13.24, 5.05, 8.41], [-9.47, 5.14, 8.5], [-15.22, 4.54, 8.19], [-9.85, 3.48, 7.76], [-13.2, 3.42, 9.39], [-11.4, 1.24, 9.05], [-15.23, 1.17, 9.15], [-15.07, 8.16, 9.11], [-11.37, 8.38, 9.4], [-13.52, 5.99, 10.16], [-9.22, 4.87, 10.34], [-11.48, 2.67, 10.9], [-15.04, 2.72, 10.93], [-13.25, 1.42, 11.15], [-9.55, 1.4, 11.09], [-9.83, 7.52, 11.22], [-13.0, 7.76, 12.02], [-15.21, 6.38, 12.1], [-9.51, 5.91, 12.1], [-13.3, 5.91, 12.1], [-11.41, 5.48, 12.2], [-13.58, 4.07, 12.24], [-9.23, 4.19, 12.78], [-15.2, 1.91, 13.02], [-11.41, 1.87, 13.03], [-9.55, 0.63, 13.28], [-13.27, 0.64, 13.35], [-9.5, 6.76, 13.85], [-13.3, 5.9, 14.05], [-15.23, 3.56, 14.55], [-11.37, 3.58, 14.62], [-9.5, 2.33, 14.87], [-13.3, 2.3, 14.88], [-11.68, 0.01, 15.12], [-14.92, 0.14, 15.66], [-11.4, 7.19, 15.7], [-13.3, 6.76, 15.8], [-9.5, 6.76, 15.8], [-15.19, 6.33, 15.9], [-9.78, 4.92, 15.93], [-13.02, 5.05, 16.48], [-11.4, 2.76, 16.72], [-15.19, 2.72, 16.73], [-13.33, 1.48, 16.97], [-9.46, 1.49, 17.05], [-13.29, 7.61, 17.55], [-9.5, 6.75, 17.74], [-11.43, 4.41, 18.25], [-15.15, 4.43, 18.32], [-13.29, 3.18, 18.57], [-9.5, 3.15, 18.57], [-7.88, 0.86, 18.82], [-11.11, 1.02, 19.24], [-15.2, 8.08, 19.26], [-9.47, 7.62, 19.54], [-13.31, 7.65, 19.51], [-11.4, 7.27, 19.79], [-13.55, 5.81, 19.7], [-9.2, 5.91, 20.24], [-15.13, 3.59, 20.4], [-11.39, 3.53, 20.43], [-9.43, 2.18, 20.54], [-13.29, 2.37, 20.71], [-7.44, 0.15, 21.2], [-13.65, 7.95, 21.4], [-15.37, 5.35, 22.08], [-11.32, 5.13, 22.0], [-9.46, 3.79, 22.28], [-13.2, 4.01, 22.32], [-11.91, 1.77, 23.12], [-14.89, 1.92, 23.09], [-9.67, 0.53, 22.93], [-13.34, 8.39, 23.29], [-2.0, 8.32, 23.26], [-15.17, 7.86, 23.54], [-10.15, 7.57, 25.14], [-12.77, 6.56, 23.52], [-11.04, 4.61, 24.25], [-15.34, 4.39, 24.25], [-13.49, 3.08, 24.23], [-9.39, 2.96, 24.25], [-13.07, 8.41, 25.25], [-14.82, 1.88, 38.05], [-1.31, 3.67, 36.61], [-2.97, 5.51, 34.72], [-15.78, 6.29, 32.93], [-1.33, 3.8, 31.47], [-2.41, 5.65, 28.74], [-15.06, 2.1, 27.17], [-10.79, 0.82, 38.05], [-12.46, 2.62, 36.61], [-14.12, 4.45, 34.72], [-11.75, 5.23, 32.93], [-12.48, 2.8, 31.42], [-14.54, 4.74, 28.59], [-10.87, 1.17, 27.07], [-8.65, 8.22, 38.05], [-8.43, 1.56, 36.61], [-10.09, 3.39, 34.72], [-7.72, 4.17, 32.93], [-8.46, 1.77, 31.42], [-10.81, 4.8, 28.75], [-6.72, 0.32, 27.12], [-4.62, 7.17, 38.05], [-4.4, 0.5, 36.61], [-6.06, 2.34, 34.72], [-3.68, 3.11, 32.93], [-4.45, 0.68, 31.42], [-6.31, 2.75, 28.98], [-4.61, 7.52, 26.52], [-15.77, 6.11, 38.05], [-2.26, 7.9, 36.61], [-2.02, 1.28, 34.72], [-14.83, 2.05, 32.93], [-2.27, 8.08, 31.43], [-2.26, 1.18, 28.73], [-15.71, 6.55, 26.45], [-11.74, 5.05, 38.05], [-13.41, 6.85, 36.61], [-13.17, 0.22, 34.72], [-10.8, 1.0, 32.93], [-13.41, 7.03, 31.43], [-13.24, 0.21, 28.63], [-11.78, 6.31, 25.48], [-7.7, 3.99, 38.05], [-9.37, 5.79, 36.61], [-11.03, 7.62, 34.72], [-8.66, 8.4, 32.93], [-9.37, 5.99, 31.4], [-10.9, 7.93, 28.89], [-8.17, 4.55, 27.26], [-3.67, 2.94, 38.05], [-5.34, 4.73, 36.61], [-7.0, 6.57, 34.72], [-4.63, 7.34, 32.93], [-5.33, 4.94, 31.43], [-6.78, 6.89, 28.6], [-3.81, 3.35, 27.32]], "largest_force_eV_per_A": 0.234}, "notes_on_the_results": {"warnings": ["Bi₂TeO₆'s bare levels, and so the dipole, are those of its partly filled plane, and may be far from a real surface's. So may the line-up, where the crystals hardly bond.", "Bi₄Se₃ has few states at its Fermi level, which its faces, strain or doping can therefore move, and it's calculated without spin–orbit coupling.", "The joined cell has rearranged, moving an atom of O in Bi₂TeO₆ by 2.1 Å and an atom of Bi in Bi₄Se₃ by 2.0 Å, and another search could end elsewhere.", "In the joined cell, through much of the slab of Bi₄Se₃, some distances between neighbours have changed by about 0.4 Å beyond any strain, so it may no longer have the structure that is named."]}, "run_times": ["structure search with the learned potential PET-MAD and D3 (236 atoms): 1,338 s on 16 vCPUs (AMD EPYC).", "r²SCAN+rVV10 potentials and edges of a bulk crystal in our DFT code (18 atoms): 8 s on 16 vCPUs (AMD EPYC).", "HSE06 band edges of a bulk crystal in our DFT code (18 atoms): 26 s on 16 vCPUs (Intel Xeon).", "r²SCAN+rVV10 relaxation of a slab in our DFT code, 7 runs (56 to 236 atoms): 72 to 2,808 s each on 16 vCPUs (Intel Xeon).", "r²SCAN+rVV10 single point of a slab in our DFT code, 5 runs (180 to 236 atoms): 156 to 479 s each on 60 vCPUs (AMD EPYC, Intel Xeon).", "r²SCAN+rVV10 single point of a slab in our DFT code, 2 runs (56 atoms): 91 to 98 s each on 16 vCPUs (Intel Xeon)."]}